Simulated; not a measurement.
{"material": "Fm-3m HoAs(100) on Cm B₄C(010)", "family": "metals on semiconductors and insulators", "design": {"substrate": "B4C", "film": "HoAs", "fit": 1}, "method": "One abrupt interface between two stoichiometric slabs in vacuum, at 0 K, with the film strained to the substrate. Indices are on the axes of each space group's standard setting. Each crystal was relaxed beforehand in r²SCAN+rVV10 in VASP. The learned potential PET-MAD ranked its faces and endings, and with D3 chose the arrangement, and but for magnetic metals and some other magnets set the film's thinning and inner displacements and each slab's far face, which DFT holds as they are. r²SCAN+rVV10 in our DFT code (PAW, 480 eV, dipole correction) relaxed up to 6 Å on each side of the interface, and the same atoms of each slab alone, for up to three pairs of endings. The values are those of the pair with the highest work of separation less the cost of its two cuts, which is the potential's less what the bare slabs gain in DFT. That pair's bare substrate is then looked up in a table, made once beforehand, of the slabs that this library's calculations relaxed for the same cut of that face. The lowest in the same cell and on the same k-mesh is taken, unless one on another mesh, or in a smaller cell that tiles this one, is clearly lower. Any with more paired anions is passed over. The table's slab is run as it stands, in this cell and on this k-mesh, and here it's 0.21 J/m² lower than the search's own. So the work of separation, the substrate's bare levels and the dipole are that slab's. The bare film is the search's own, and may not be its lowest. The field that carries the joined cell's band edges to the interface is still fitted with the search's own slab. Band edges are those of the unstrained bulk crystals in HSE06, plus any spin–orbit shift, lined up by the atoms' potentials in each slab's middle, and followed to the interface along any field there.", "check_against_measurements": {"summary": "The barriers were compared with published measurements on 249 pairs, whatever face was measured and with a pair's two barriers related by its measured gap, and were 0.45 eV off for electrons and 0.53 for holes (root mean square), with the largest misses on wide gaps. Their differences between two substrates under one metal beat predicting none, though for electrons only narrowly without the gaps of over 5 eV, but those between two metals on one substrate didn't: they were 0.44 eV off against 0.38, though 70% of those measured at 0.2 eV or more had the right sign. The works were compared with those of 62 pairs, mostly from liquid drops on ceramics or glass and then raised by 28% (the median by which the solid metals' calculated surface energies exceed their liquids' measured surface tensions), and were 0.76 J/m² too high on average, most of all on nitrides, SiC and diamond, and their differences were worse than predicting none (1.04 against 0.54 J/m²). The dipole is unchecked. Where two metals' barriers were calculated to differ by 0.65 eV or more, the measured difference was typically a third of that, so a ranking of metals is the calculation's, and may not hold in real contacts. The 25 electron barriers that were calculated at 0.6 eV or less, with 1.5 eV or more for holes, were 0.5 eV too low on average. About a fifth of the library was added after this comparison: most of its magnets, ordered alloys and semimetals, every crystal of over 24 atoms, and those with Pr, Nd or a noble gas. Eleven electron barriers with those metals, seven of them Cr's, were then 0.77 eV off, or 0.43 without Cr on BN, which was 2.2 eV too low. Three more were stopped unfinished.", "properties": {"electron barrier": {"bar": "missed, with an error in a change of substrate of 0.63 eV, against a bar of 0.40 and 1.31 for predicting no change", "least_change_taken_as_resolved": "0.65 eV"}, "hole barrier": {"bar": "missed, with an error in a change of substrate of 0.80 eV, against a bar of 0.40 and 1.71 for predicting no change", "least_change_taken_as_resolved": "0.8 eV"}}, "failed": {"a barrier's change between two metals on one substrate": "an error of 0.44 eV, against a bar of 0.40 and 0.38 for predicting no change", "work of separation": "an error in a change of 1.04 J/m², against a bar of 0.45 and 0.54 for predicting no change"}}, "known_limit": "Against measurements of liquid metals on crystals with a gap, this method's works of separation did worse than predicting no change. They are those of ideal, clean faces, and can be many times the measured ones, above all on diamond, SiC and nitrides. Where our DFT code holds a lanthanide's 4f shell in the core, it uses pslibrary's PAW files with an added f projector. That projector was set by agreement with VASP, so a repeat in VASP isn't wholly independent.", "warnings": ["The 4f electrons of Ho are held in the core, as for a trivalent atom, by pslibrary's PAW files with an added f projector that was set by agreement with VASP.", "B₄C is a small ordered cell, which stands for a crystal whose mixed atoms are usually disordered. Its gap and band edges may differ from a random one's by a few tenths of an eV.", "Real boron carbide's gap is much narrower than any ordered cell's.", "Nothing tests how far the two crystals would react in time, or whether this interface could be grown. Other faces, endings or oxygen contents can give very different values."], "caution": "Some of these results are doubtful; see the notes after them.", "substrate": {"formula": "B4C", "space_group": "Cm", "lattice_lengths_A": [8.747, 5.592, 5.041], "face": "(010)", "cells_in_the_ending": 1, "outer_planes_before_relaxing": "B₂, B₂ at 0.5 Å, B₄C₃ at 1.4 Å, B₂ at 2.3 Å", "on_the_relaxed_bare_face": "each element's outermost atom lies at a depth of 0.0 Å for B and 1.7 Å for C", "hse06_gap_eV": 3.78, "r2scan_rvv10_gap_without_spin_orbit_coupling_eV": 3.19, "spin_orbit_coupling_included": false, "bare_ionisation_energy_eV": 6.68, "bare_electron_affinity_eV": 2.9}, "film": {"formula": "HoAs", "space_group": "Fm-3m", "lattice_lengths_A": [5.763, 5.763, 5.763], "face": "(100)", "cells_in_the_ending": 1, "outer_planes_before_relaxing": "HoAs, HoAs at 2.9 Å", "on_the_relaxed_bare_face": "each element's outermost atom lies at a depth of 0.0 Å for As and 0.2 Å for Ho", "note": "The lattice lengths are the unstrained crystal's, and the bare levels the strained film's.", "bare_work_function_eV": 4.01}, "fit": "7 cells of HoAs(100) on 3 of B₄C(010), with [013] along [100], in 115.9 Å² and 326 atoms; the film is strained by +4.1% and −4.2% in the plane and +0.3% along its normal", "values": {"electron_barrier_eV": 2.23, "hole_barrier_eV": 1.55, "work_of_separation_J_per_m2": 1.76, "shortest_distance_across_A": 2.03, "interface_dipole_eV": -1.12}, "standard_errors": {}, "definitions": {"electron_barrier_eV": "The substrate's conduction edge less the Fermi level.", "hole_barrier_eV": "The Fermi level less the substrate's valence edge.", "work_of_separation_J_per_m2": "The energy to part the interface into two relaxed slabs, with the film still strained.", "shortest_distance_across_A": "The shortest distance between an atom of the substrate and one of the film.", "interface_dipole_eV": "How far joining raises the film's levels against the substrate's, from where a common vacuum level puts them."}, "search": ["the learned potential PET-MAD, with D3's dispersion, relaxed 32 placings of 2 pairs of endings, and has a work of separation of 1.84 J/m² for this one, against its own bare slabs", "B₄C ends, before relaxing and in one cell of its face, in B₂, B₂ at 0.5 Å, B₄C₃ at 1.4 Å, B₂ at 2.3 Å", "HoAs ends, before relaxing and in one cell of its face, in HoAs, HoAs at 2.9 Å", "the potential has no spin, and was given Y in place of Ho"], "other_endings": ["with B₄C ending in B, B₂ at 0.5 Å, B at 1.0 Å, B₄C₃ at 1.9 Å (the cut goes through a plane of B₂, and leaves it partly filled, with B), the search's own cells rank 0.74 J/m² behind in the same DFT, and that pair was taken no further"], "bonding": "shortest distance across 2.03 Å (As–B, the film's atom first); contacts within 1.17 times their covalent radii and 0.7 Å of both atoms' shortest: As–B 7.8 per nm² at 2.03–2.28 Å, Ho–B 14.7 per nm² at 2.32–3.11 Å, Ho–C 4.3 per nm² at 2.37–2.60 Å", "structure": {"cell_A": [[-4.211, 7.666, 0.0], [-10.913, -7.666, 0.0], [0.0, 0.0, 40.32]], "symbols": "B B B B B B B B C C C B B B B B B B B B B B B C C C B B B B B B B B B B B B C C C B B B B B B B B B B B B C C C B B B B B B B B B B B B C C C B B B B B B B B B B B B C C C B B B B B B B B B B B B C C C B B B B B B B B B B B B C C C B B B B B B B B B B B B C C C B B B B B B B B B B B B C C C B B B B B B B B B B B B C C C B B B B B B B B B B B B C C C B B B B B B B B B B B B C C C B B B B B B B B B B B B C C C B B B B B B B B B B B B C C C B B B B B B B B B B B B C C C B B B B B B B B B B B B C C C B B B B B B B B B B B B C C C B B B B Ho As Ho As Ho As Ho As Ho As Ho As Ho As Ho As Ho As Ho As Ho As Ho As Ho As Ho As Ho As Ho As Ho As Ho As Ho As Ho As Ho As Ho As Ho As Ho As Ho As Ho As Ho As Ho As", "substrate_atoms": 270, "positions_from_the_learned_potential_A": [[-7.08, 4.87, 6.57], [-5.67, 5.7, 6.56], [-5.67, 4.17, 7.1], [-2.86, -1.26, 7.11], [-7.19, 3.76, 7.87], [-4.58, 5.27, 7.88], [-1.31, -0.84, 7.86], [-6.78, 1.48, 7.62], [-3.81, -2.36, 7.9], [-5.77, 0.56, 7.98], [-7.81, 2.39, 7.98], [-2.9, -1.08, 8.81], [-5.62, 4.01, 8.82], [-5.0, 1.02, 9.23], [-8.55, 1.91, 9.24], [-5.61, 5.76, 9.3], [-7.12, 4.85, 9.32], [-8.56, 0.2, 9.78], [-5.0, 2.72, 9.79], [-10.92, -7.66, 10.68], [-7.54, 1.41, 10.68], [-8.51, 2.93, 10.67], [-4.7, -2.35, 10.73], [-5.9, 1.5, 10.69], [-7.83, 4.38, 10.68], [-4.94, 6.26, 10.67], [-5.01, 2.73, 11.58], [-8.55, 0.19, 11.59], [-7.11, 4.85, 12.04], [-5.61, 5.76, 12.05], [-8.55, 1.92, 12.1], [-5.0, 1.02, 12.11], [-5.62, 4.02, 12.57], [-2.91, -1.1, 12.57], [-7.15, 3.83, 13.47], [-4.61, 5.25, 13.47], [-1.37, -0.89, 13.47], [-6.82, 1.49, 13.47], [-3.79, -2.33, 13.47], [-5.73, 0.56, 13.47], [-7.89, 2.44, 13.47], [-2.91, -1.1, 14.37], [-5.62, 4.02, 14.38], [-5.0, 1.02, 14.83], [-8.55, 1.92, 14.85], [-5.61, 5.76, 14.9], [-7.11, 4.85, 14.91], [-8.55, 0.19, 15.36], [-5.01, 2.73, 15.37], [-4.21, 7.66, 16.27], [-7.55, 1.42, 16.27], [-8.51, 2.94, 16.27], [-4.72, -2.35, 16.27], [-5.9, 1.51, 16.27], [-7.84, 4.39, 16.27], [-4.95, 6.27, 16.27], [-5.01, 2.73, 17.17], [-8.55, 0.19, 17.18], [-7.11, 4.85, 17.63], [-5.61, 5.76, 17.64], [-8.55, 1.92, 17.69], [-5.0, 1.02, 17.71], [-5.62, 4.02, 18.16], [-2.91, -1.1, 18.17], [-7.18, 3.84, 19.05], [-4.6, 5.25, 19.03], [-1.36, -0.91, 19.06], [-6.83, 1.48, 19.06], [-3.8, -2.32, 19.07], [-5.73, 0.55, 19.07], [-7.91, 2.42, 19.1], [-2.86, -1.1, 20.0], [-5.65, 4.02, 19.89], [-4.98, 1.02, 20.41], [-8.6, 1.94, 20.49], [-5.54, 5.67, 20.49], [-7.11, 4.86, 20.49], [-8.58, 0.18, 21.01], [-5.03, 2.78, 20.8], [-4.26, 7.51, 21.62], [-7.51, 1.44, 21.79], [-8.43, 3.0, 21.95], [-4.68, -2.3, 22.06], [-5.9, 1.56, 21.72], [-7.84, 4.44, 21.81], [-4.76, 6.03, 21.8], [-5.04, 2.86, 22.52], [-8.68, 0.37, 22.88], [-8.05, 1.97, 23.32], [-5.1, 1.32, 23.18], [-12.95, -2.79, 6.57], [-11.55, -1.96, 6.56], [-11.55, -3.5, 7.1], [-12.94, -1.26, 7.11], [-2.15, 3.76, 7.87], [-10.45, -2.39, 7.88], [-11.4, -0.84, 7.86], [-1.74, 1.48, 7.62], [-2.98, 5.3, 7.9], [-0.73, 0.56, 7.98], [-2.77, 2.39, 7.98], [-12.98, -1.08, 8.81], [-11.49, -3.66, 8.82], [-10.87, -6.65, 9.23], [-3.51, 1.91, 9.24], [-11.48, -1.91, 9.3], [-12.99, -2.82, 9.32], [-3.52, 0.2, 9.78], [-10.88, -4.94, 9.79], [-10.09, 0.01, 10.68], [-2.5, 1.41, 10.68], [-3.47, 2.93, 10.67], [-3.87, 5.32, 10.73], [-0.86, 1.5, 10.69], [-2.79, 4.38, 10.68], [-10.81, -1.41, 10.67], [-10.88, -4.93, 11.58], [-3.51, 0.19, 11.59], [-12.98, -2.82, 12.04], [-11.48, -1.91, 12.05], [-3.51, 1.92, 12.1], [-10.87, -6.65, 12.11], [-11.49, -3.64, 12.57], [-12.99, -1.1, 12.57], [-2.11, 3.83, 13.47], [-10.49, -2.41, 13.47], [-11.45, -0.89, 13.47], [-1.78, 1.49, 13.47], [-2.96, 5.34, 13.47], [-0.69, 0.56, 13.47], [-2.85, 2.44, 13.47], [-12.99, -1.1, 14.37], [-11.49, -3.64, 14.38], [-10.87, -6.65, 14.83], [-3.51, 1.92, 14.85], [-11.48, -1.91, 14.9], [-12.98, -2.82, 14.91], [-3.51, 0.19, 15.36], [-10.88, -4.93, 15.37], [-10.08, -0.0, 16.27], [-2.51, 1.42, 16.27], [-3.47, 2.94, 16.27], [-3.89, 5.32, 16.27], [-0.86, 1.51, 16.27], [-2.8, 4.39, 16.27], [-10.82, -1.4, 16.27], [-10.88, -4.93, 17.17], [-3.51, 0.19, 17.18], [-12.98, -2.82, 17.63], [-11.48, -1.91, 17.64], [-3.51, 1.92, 17.69], [-10.87, -6.65, 17.71], [-11.49, -3.64, 18.16], [-12.99, -1.1, 18.17], [-13.01, -3.82, 19.06], [-10.48, -2.42, 19.09], [-11.43, -0.9, 19.06], [-1.84, 1.46, 18.93], [-2.96, 5.33, 19.02], [-0.74, 0.55, 18.99], [-2.85, 2.46, 19.04], [-12.99, -1.09, 19.87], [-11.53, -3.62, 20.04], [-10.98, -6.63, 20.33], [-3.49, 1.96, 20.4], [-11.48, -1.89, 20.52], [-13.03, -2.73, 20.45], [-3.48, 0.23, 21.01], [-10.93, -4.94, 21.02], [-10.14, 0.0, 21.9], [-2.53, 1.55, 21.85], [-3.52, 3.15, 21.72], [-3.38, 5.78, 22.66], [-0.9, 1.45, 21.81], [-2.97, 4.63, 21.71], [-10.77, -1.44, 21.9], [-10.82, -5.23, 22.85], [-3.55, 0.48, 22.88], [-3.61, 2.16, 23.07], [-10.89, -6.91, 23.01], [-7.91, -2.79, 6.57], [-6.5, -1.96, 6.56], [-6.5, -3.5, 7.1], [-7.9, -1.26, 7.11], [-8.02, -3.9, 7.87], [-5.41, -2.39, 7.88], [-6.35, -0.84, 7.86], [-11.82, 1.48, 7.62], [-8.85, -2.36, 7.9], [-10.82, 0.56, 7.98], [-8.64, -5.28, 7.98], [-7.94, -1.08, 8.81], [-6.45, -3.66, 8.82], [-10.04, 1.02, 9.23], [-9.38, -5.76, 9.24], [-6.44, -1.91, 9.3], [-7.95, -2.82, 9.32], [-13.6, 0.2, 9.78], [-10.05, 2.72, 9.79], [-5.05, 0.01, 10.68], [-12.58, 1.41, 10.68], [-9.34, -4.74, 10.67], [-9.74, -2.35, 10.73], [-10.94, 1.5, 10.69], [-8.66, -3.28, 10.68], [-5.77, -1.41, 10.67], [-10.05, 2.73, 11.58], [-13.59, 0.19, 11.59], [-7.94, -2.82, 12.04], [-6.44, -1.91, 12.05], [-9.38, -5.74, 12.1], [-10.04, 1.02, 12.11], [-6.45, -3.64, 12.57], [-7.95, -1.1, 12.57], [-7.98, -3.83, 13.47], [-5.44, -2.41, 13.47], [-6.41, -0.89, 13.47], [-11.86, 1.49, 13.47], [-8.83, -2.33, 13.47], [-10.78, 0.56, 13.47], [-8.72, -5.23, 13.47], [-7.95, -1.1, 14.37], [-6.45, -3.64, 14.38], [-10.04, 1.02, 14.83], [-9.38, -5.74, 14.85], [-6.44, -1.91, 14.9], [-7.94, -2.82, 14.91], [-13.59, 0.19, 15.36], [-10.05, 2.73, 15.37], [-5.04, -0.0, 16.27], [-12.59, 1.42, 16.27], [-9.34, -4.73, 16.27], [-9.76, -2.35, 16.27], [-10.94, 1.51, 16.27], [-8.67, -3.28, 16.27], [-5.78, -1.4, 16.27], [-10.05, 2.73, 17.17], [-13.59, 0.19, 17.18], [-7.94, -2.82, 17.63], [-6.44, -1.91, 17.64], [-9.38, -5.74, 17.69], [-10.04, 1.02, 17.71], [-6.45, -3.64, 18.16], [-7.95, -1.1, 18.17], [-7.98, -3.82, 19.1], [-5.44, -2.41, 19.11], [-6.41, -0.91, 19.11], [-11.87, 1.49, 19.0], [-8.84, -2.34, 19.1], [-10.77, 0.56, 19.04], [-8.73, -5.23, 19.07], [-7.96, -1.12, 20.02], [-6.46, -3.64, 20.07], [-10.07, 0.97, 20.41], [-9.47, -5.75, 20.38], [-6.44, -1.89, 20.6], [-7.96, -2.84, 20.59], [-13.71, 0.16, 20.71], [-10.11, 2.7, 21.11], [-5.05, 0.05, 21.92], [-12.67, 1.23, 21.64], [-9.35, -4.85, 21.91], [-9.71, -2.39, 22.11], [-11.1, 1.35, 21.61], [-8.71, -3.4, 21.91], [-5.74, -1.34, 21.96], [-9.54, 2.85, 23.29], [-13.69, -0.1, 22.46], [-9.31, -6.19, 23.17], [-10.46, 1.45, 23.01], [-11.34, -4.45, 33.61], [-11.76, -1.72, 33.76], [-11.76, -1.72, 30.81], [-11.34, -4.45, 30.78], [-11.23, -4.37, 27.89], [-11.74, -1.68, 27.81], [-11.92, -1.63, 24.0], [-11.31, -4.29, 24.73], [-2.94, -0.07, 33.61], [-3.36, 2.66, 33.76], [-3.36, 2.66, 30.81], [-2.94, -0.07, 30.78], [-3.03, -0.15, 27.86], [-3.36, 2.64, 28.0], [-3.16, 2.76, 25.29], [-2.9, -0.23, 24.82], [-5.46, -3.36, 33.61], [-5.88, -0.62, 33.76], [-5.88, -0.62, 30.81], [-5.46, -3.36, 30.78], [-5.44, -3.35, 27.83], [-5.9, -0.63, 27.73], [-5.86, -0.81, 24.48], [-5.48, -3.48, 24.85], [-12.19, 1.02, 33.61], [-8.4, -3.91, 33.76], [-8.39, -3.91, 30.81], [-12.18, 1.02, 30.78], [-12.21, 1.04, 27.92], [-8.39, -3.89, 27.78], [-8.35, -3.8, 24.32], [-12.26, 1.08, 24.86], [-3.79, 5.4, 33.61], [-10.91, -7.19, 33.76], [-10.91, -7.19, 30.81], [-3.79, 5.4, 30.78], [-3.8, 5.41, 27.9], [-10.95, -7.17, 28.04], [-10.95, -7.18, 25.34], [-3.71, 5.44, 24.92], [-6.31, 2.12, 33.61], [-6.73, 4.86, 33.76], [-6.72, 4.85, 30.81], [-6.3, 2.12, 30.78], [-6.32, 2.12, 27.85], [-6.71, 4.83, 27.88], [-6.24, 5.06, 23.55], [-6.46, 2.18, 24.68], [-8.82, -1.17, 33.61], [-9.24, 1.57, 33.76], [-9.24, 1.57, 30.81], [-8.82, -1.17, 30.78], [-8.82, -1.19, 27.86], [-9.25, 1.56, 28.04], [-9.43, 1.45, 25.32], [-8.76, -1.08, 24.55]], "relaxed_positions_A": [[-7.08, 4.87, 6.57], [-5.67, 5.7, 6.56], [-5.67, 4.17, 7.1], [-2.86, -1.26, 7.11], [-7.19, 3.76, 7.87], [-4.58, 5.27, 7.88], [-1.31, -0.84, 7.86], [-6.78, 1.48, 7.62], [-3.81, -2.36, 7.9], [-5.77, 0.56, 7.98], [-7.81, 2.39, 7.98], [-2.9, -1.08, 8.81], [-5.62, 4.01, 8.82], [-5.0, 1.02, 9.23], [-8.55, 1.91, 9.24], [-5.61, 5.76, 9.3], [-7.12, 4.85, 9.32], [-8.56, 0.2, 9.78], [-5.0, 2.72, 9.79], [-10.92, -7.66, 10.68], [-7.54, 1.41, 10.68], [-8.51, 2.93, 10.67], [-4.7, -2.35, 10.73], [-5.9, 1.5, 10.69], [-7.83, 4.38, 10.68], [-4.94, 6.26, 10.67], [-5.01, 2.73, 11.58], [-8.55, 0.19, 11.59], [-7.11, 4.85, 12.04], [-5.61, 5.76, 12.05], [-8.55, 1.92, 12.1], [-5.0, 1.02, 12.11], [-5.62, 4.02, 12.57], [-2.91, -1.1, 12.57], [-7.15, 3.83, 13.47], [-4.61, 5.25, 13.47], [-1.37, -0.89, 13.47], [-6.82, 1.49, 13.47], [-3.79, -2.33, 13.47], [-5.73, 0.56, 13.47], [-7.89, 2.44, 13.47], [-2.91, -1.1, 14.37], [-5.62, 4.02, 14.38], [-5.0, 1.02, 14.83], [-8.55, 1.92, 14.85], [-5.61, 5.76, 14.9], [-7.11, 4.85, 14.91], [-8.55, 0.19, 15.36], [-5.01, 2.73, 15.37], [-4.21, 7.66, 16.27], [-7.55, 1.42, 16.27], [-8.51, 2.94, 16.27], [-4.72, -2.35, 16.27], [-5.9, 1.51, 16.27], [-7.84, 4.39, 16.27], [-4.95, 6.27, 16.27], [-5.01, 2.73, 17.17], [-8.55, 0.19, 17.18], [-7.11, 4.85, 17.63], [-5.61, 5.76, 17.64], [-8.55, 1.92, 17.69], [-5.0, 1.02, 17.71], [-5.62, 4.02, 18.16], [-2.91, -1.1, 18.17], [-7.17, 3.84, 19.06], [-4.6, 5.25, 19.02], [-1.36, -0.9, 19.06], [-6.84, 1.48, 19.07], [-3.79, -2.31, 19.08], [-5.73, 0.55, 19.07], [-7.91, 2.43, 19.1], [-2.84, -1.08, 20.01], [-5.65, 4.01, 19.9], [-4.99, 1.0, 20.41], [-8.59, 1.96, 20.5], [-5.51, 5.66, 20.49], [-7.09, 4.86, 20.5], [-8.56, 0.17, 21.03], [-5.07, 2.78, 20.86], [-4.19, 7.44, 21.64], [-7.53, 1.42, 21.82], [-8.45, 3.03, 21.96], [-4.68, -2.34, 22.07], [-5.91, 1.51, 21.72], [-7.78, 4.45, 21.84], [-4.62, 5.93, 21.77], [-5.09, 2.76, 22.61], [-8.69, 0.36, 22.89], [-8.08, 1.97, 23.36], [-5.08, 1.24, 23.17], [-12.95, -2.79, 6.57], [-11.55, -1.96, 6.56], [-11.55, -3.5, 7.1], [-12.94, -1.26, 7.11], [-2.15, 3.76, 7.87], [-10.45, -2.39, 7.88], [-11.4, -0.84, 7.86], [-1.74, 1.48, 7.62], [-2.98, 5.3, 7.9], [-0.73, 0.56, 7.98], [-2.77, 2.39, 7.98], [-12.98, -1.08, 8.81], [-11.49, -3.66, 8.82], [-10.87, -6.65, 9.23], [-3.51, 1.91, 9.24], [-11.48, -1.91, 9.3], [-12.99, -2.82, 9.32], [-3.52, 0.2, 9.78], [-10.88, -4.94, 9.79], [-10.09, 0.01, 10.68], [-2.5, 1.41, 10.68], [-3.47, 2.93, 10.67], [-3.87, 5.32, 10.73], [-0.86, 1.5, 10.69], [-2.79, 4.38, 10.68], [-10.81, -1.41, 10.67], [-10.88, -4.93, 11.58], [-3.51, 0.19, 11.59], [-12.98, -2.82, 12.04], [-11.48, -1.91, 12.05], [-3.51, 1.92, 12.1], [-10.87, -6.65, 12.11], [-11.49, -3.64, 12.57], [-12.99, -1.1, 12.57], [-2.11, 3.83, 13.47], [-10.49, -2.41, 13.47], [-11.45, -0.89, 13.47], [-1.78, 1.49, 13.47], [-2.96, 5.34, 13.47], [-0.69, 0.56, 13.47], [-2.85, 2.44, 13.47], [-12.99, -1.1, 14.37], [-11.49, -3.64, 14.38], [-10.87, -6.65, 14.83], [-3.51, 1.92, 14.85], [-11.48, -1.91, 14.9], [-12.98, -2.82, 14.91], [-3.51, 0.19, 15.36], [-10.88, -4.93, 15.37], [-10.08, -0.0, 16.27], [-2.51, 1.42, 16.27], [-3.47, 2.94, 16.27], [-3.89, 5.32, 16.27], [-0.86, 1.51, 16.27], [-2.8, 4.39, 16.27], [-10.82, -1.4, 16.27], [-10.88, -4.93, 17.17], [-3.51, 0.19, 17.18], [-12.98, -2.82, 17.63], [-11.48, -1.91, 17.64], [-3.51, 1.92, 17.69], [-10.87, -6.65, 17.71], [-11.49, -3.64, 18.16], [-12.99, -1.1, 18.17], [-13.02, -3.82, 19.07], [-10.49, -2.42, 19.1], [-11.44, -0.9, 19.06], [-1.82, 1.49, 19.01], [-2.97, 5.34, 19.01], [-0.74, 0.56, 19.01], [-2.86, 2.46, 19.06], [-12.99, -1.08, 19.88], [-11.54, -3.62, 20.04], [-10.95, -6.66, 20.36], [-3.52, 2.0, 20.44], [-11.5, -1.88, 20.53], [-13.07, -2.72, 20.48], [-3.48, 0.23, 21.03], [-10.94, -4.94, 21.03], [-10.14, 0.0, 21.91], [-2.54, 1.56, 21.86], [-3.6, 3.19, 21.8], [-3.31, 5.83, 22.76], [-0.89, 1.46, 21.81], [-3.09, 4.71, 21.73], [-10.81, -1.42, 21.91], [-10.83, -5.24, 22.88], [-3.53, 0.46, 22.89], [-3.59, 2.15, 23.16], [-10.94, -6.93, 23.04], [-7.91, -2.79, 6.57], [-6.5, -1.96, 6.56], [-6.5, -3.5, 7.1], [-7.9, -1.26, 7.11], [-8.02, -3.9, 7.87], [-5.41, -2.39, 7.88], [-6.35, -0.84, 7.86], [-11.82, 1.48, 7.62], [-8.85, -2.36, 7.9], [-10.82, 0.56, 7.98], [-8.64, -5.28, 7.98], [-7.94, -1.08, 8.81], [-6.45, -3.66, 8.82], [-10.04, 1.02, 9.23], [-9.38, -5.76, 9.24], [-6.44, -1.91, 9.3], [-7.95, -2.82, 9.32], [-13.6, 0.2, 9.78], [-10.05, 2.72, 9.79], [-5.05, 0.01, 10.68], [-12.58, 1.41, 10.68], [-9.34, -4.74, 10.67], [-9.74, -2.35, 10.73], [-10.94, 1.5, 10.69], [-8.66, -3.28, 10.68], [-5.77, -1.41, 10.67], [-10.05, 2.73, 11.58], [-13.59, 0.19, 11.59], [-7.94, -2.82, 12.04], [-6.44, -1.91, 12.05], [-9.38, -5.74, 12.1], [-10.04, 1.02, 12.11], [-6.45, -3.64, 12.57], [-7.95, -1.1, 12.57], [-7.98, -3.83, 13.47], [-5.44, -2.41, 13.47], [-6.41, -0.89, 13.47], [-11.86, 1.49, 13.47], [-8.83, -2.33, 13.47], [-10.78, 0.56, 13.47], [-8.72, -5.23, 13.47], [-7.95, -1.1, 14.37], [-6.45, -3.64, 14.38], [-10.04, 1.02, 14.83], [-9.38, -5.74, 14.85], [-6.44, -1.91, 14.9], [-7.94, -2.82, 14.91], [-13.59, 0.19, 15.36], [-10.05, 2.73, 15.37], [-5.04, -0.0, 16.27], [-12.59, 1.42, 16.27], [-9.34, -4.73, 16.27], [-9.76, -2.35, 16.27], [-10.94, 1.51, 16.27], [-8.67, -3.28, 16.27], [-5.78, -1.4, 16.27], [-10.05, 2.73, 17.17], [-13.59, 0.19, 17.18], [-7.94, -2.82, 17.63], [-6.44, -1.91, 17.64], [-9.38, -5.74, 17.69], [-10.04, 1.02, 17.71], [-6.45, -3.64, 18.16], [-7.95, -1.1, 18.17], [-7.98, -3.82, 19.1], [-5.44, -2.41, 19.11], [-6.42, -0.91, 19.11], [-11.87, 1.49, 19.05], [-8.84, -2.33, 19.1], [-10.78, 0.56, 19.03], [-8.73, -5.22, 19.08], [-7.95, -1.12, 20.03], [-6.45, -3.64, 20.04], [-10.07, 0.96, 20.39], [-9.46, -5.75, 20.4], [-6.44, -1.91, 20.6], [-7.96, -2.85, 20.59], [-13.67, 0.17, 20.74], [-10.11, 2.7, 21.04], [-5.05, -0.02, 21.91], [-12.65, 1.26, 21.69], [-9.34, -4.84, 21.92], [-9.75, -2.39, 22.08], [-11.07, 1.4, 21.61], [-8.72, -3.38, 21.9], [-5.76, -1.39, 22.0], [-9.49, 2.93, 23.38], [-13.65, -0.08, 22.48], [-9.31, -6.18, 23.21], [-10.31, 1.49, 22.92], [-11.37, -4.38, 33.57], [-11.79, -1.64, 33.72], [-11.78, -1.64, 30.77], [-11.36, -4.38, 30.74], [-11.23, -4.29, 27.92], [-11.76, -1.61, 27.79], [-11.89, -1.48, 24.07], [-11.16, -4.15, 24.69], [-2.97, 0.0, 33.57], [-3.39, 2.74, 33.72], [-3.39, 2.74, 30.77], [-2.97, 0.0, 30.74], [-3.04, -0.06, 27.82], [-3.4, 2.72, 27.97], [-2.89, 2.93, 25.29], [-2.91, -0.17, 24.86], [-5.49, -3.28, 33.57], [-5.91, -0.54, 33.72], [-5.9, -0.55, 30.77], [-5.48, -3.28, 30.74], [-5.46, -3.29, 27.84], [-5.92, -0.55, 27.68], [-5.82, -0.81, 24.53], [-5.44, -3.45, 24.94], [-12.21, 1.1, 33.57], [-8.42, -3.83, 33.72], [-8.42, -3.83, 30.77], [-12.21, 1.1, 30.74], [-12.23, 1.1, 27.94], [-8.39, -3.81, 27.82], [-8.23, -3.76, 24.22], [-12.39, 1.19, 25.02], [-3.82, 5.48, 33.57], [-10.94, -7.12, 33.72], [-10.94, -7.12, 30.77], [-3.81, 5.48, 30.74], [-3.85, 5.47, 27.9], [-11.02, -7.1, 28.03], [-10.91, -7.05, 25.36], [-3.68, 5.53, 24.95], [-6.33, 2.19, 33.57], [-6.75, 4.93, 33.72], [-6.75, 4.93, 30.77], [-6.33, 2.19, 30.74], [-6.3, 2.22, 27.88], [-6.74, 4.91, 27.87], [-6.12, 5.3, 23.5], [-6.32, 2.32, 24.48], [-8.85, -1.09, 33.57], [-9.27, 1.65, 33.72], [-9.27, 1.64, 30.77], [-8.85, -1.09, 30.74], [-8.82, -1.12, 27.83], [-9.26, 1.63, 27.99], [-9.59, 1.44, 25.28], [-8.68, -1.03, 24.59]], "largest_force_eV_per_A": 0.074}, "notes_on_the_results": {"warnings": ["Alone, the slab of B₄C has states deep in its gap, as a face that isn't fully reconstructed does. Its bare levels, the dipole and the work may therefore be far from a real surface's, and so may the line-up where the crystals hardly bond.", "HoAs has few states at its Fermi level, which its faces, strain or doping can therefore move, and it's calculated without spin–orbit coupling.", "The joined cell has rearranged, moving an atom of Ho in HoAs by 1.6 Å, and another search could end elsewhere.", "Alone, the slab of B₄C has rearranged, moving an atom of B by 1.9 Å. Its bare levels are that slab's, and the work is measured against it.", "The method joins the film to the table's slab again only where under 0.5 J/m² of work is left, so this joined cell is the search's own, and may not be the lowest. A lower one would have a higher work, and could have another line-up and dipole.", "The comparison with measurements had each search's own bare slabs and joined cell, so it doesn't test a work that is found this way."]}, "run_times": ["structure search with the learned potential PET-MAD and D3 (326 atoms): 1,847 s on 16 vCPUs (AMD EPYC).", "r²SCAN+rVV10 potentials and edges of a bulk crystal in our DFT code (15 atoms): 5 s on 16 vCPUs (AMD EPYC).", "HSE06 band edges of a bulk crystal in our DFT code (15 atoms): 6 s on 16 vCPUs (AMD EPYC).", "r²SCAN+rVV10 relaxation of a slab in our DFT code, 5 runs (56 to 326 atoms): 32 to 1,482 s each on 16 vCPUs (AMD EPYC, Intel Xeon).", "r²SCAN+rVV10 single point of a slab in our DFT code, 4 runs (270 to 326 atoms): 338 to 889 s each on 60 vCPUs (Intel Xeon).", "r²SCAN+rVV10 single point of a slab in our DFT code (56 atoms): 71 s on 16 vCPUs (AMD EPYC).", "r²SCAN+rVV10 single point of the table's slab in our DFT code (270 atoms): 901 s on 60 vCPUs (Intel Xeon).", "HSE06 band edges of B₄C, at listed points and over the zone, in our DFT code (15 atoms): 14 s on 16 vCPUs (AMD EPYC)."]}